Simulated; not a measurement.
{"material": "P4₂/nmc HfO₂(001) on Cmc2₁ Si₂N₂O(110)", "family": "junctions of semiconductors and insulators", "design": {"substrate": "Si2N2O", "film": "HfO2 P4_2/nmc", "fit": 1}, "method": "One abrupt interface between two stoichiometric slabs in vacuum, at 0 K, with the film strained to the substrate. Indices are on the axes of each space group's standard setting. Each crystal was relaxed beforehand in r²SCAN+rVV10 in VASP. The learned potential PET-MAD ranked its faces and endings, and with D3 chose the arrangement, and but for magnetic metals and some other magnets set the film's thinning and inner displacements and each slab's far face, which DFT holds as they are. r²SCAN+rVV10 in our DFT code (PAW, 480 eV, dipole correction) relaxed up to 6 Å on each side of the interface, and the same atoms of each slab alone, for up to three pairs of endings. The values are those of the pair with the highest work of separation less the cost of its two cuts, which is the potential's less what the bare slabs gain in DFT. Band edges are those of the unstrained bulk crystals in HSE06, plus any spin–orbit shift from r²SCAN in VASP, lined up by the atoms' potentials in each slab's middle, and followed to the interface along any field there.", "check_against_measurements": {"summary": "The valence offsets were compared with published measurements on 103 pairs, whatever face was measured, and the conduction offsets on 40, many of them derived from measured gaps. They were 0.91 and 0.93 eV off (root mean square). Half of the valence offsets were within 0.38 eV, but 19 missed by over 1 eV, and the worst by 3.9 eV. Sorted afterwards, those with a face that is said to be made neutral by a partly filled plane, or with a warning of a field, did no better than predicting no change, and those with a gap of over 6 eV were about 1.2 eV off. The work and the dipole are unchecked. About a fifth of the library was added after this comparison: most of its magnets, ordered alloys and semimetals, every crystal of over 24 atoms, and those with Pr, Nd or a noble gas.", "properties": {"valence offset": {"bar": "missed, with a mean error in a change of 0.92 eV, against a bar of 0.35 and 1.76 for predicting no change", "least_change_taken_as_resolved": "0.95 eV"}, "conduction offset": {"bar": "missed, with a mean error in a change of 0.70 eV, against a bar of 0.35 and 1.42 for predicting no change", "least_change_taken_as_resolved": "0.95 eV"}}}, "warnings": ["Nothing tests how far the two crystals would react in time, or whether this interface could be grown. Other faces, endings or oxygen contents can give very different values."], "substrate": {"formula": "Si2N2O", "space_group": "Cmc2_1", "lattice_lengths_A": [8.874, 5.489, 4.849], "face": "(110)", "cells_in_the_ending": 1, "outer_planes_before_relaxing": "SiN, O at 0.6 Å, N at 1.2 Å, Si₂ at 1.6 Å", "on_the_relaxed_bare_face": "each element's outermost atom lies at a depth of 0.0 Å for N, 0.4 Å for Si and 0.5 Å for O", "hse06_gap_eV": 6.65, "r2scan_rvv10_gap_without_spin_orbit_coupling_eV": 5.54, "spin_orbit_coupling_included": false, "bare_ionisation_energy_eV": 7.83, "bare_electron_affinity_eV": 1.18}, "film": {"formula": "HfO2", "space_group": "P4_2/nmc", "lattice_lengths_A": [3.564, 3.564, 5.152], "face": "(001)", "cells_in_the_ending": 1, "outer_planes_before_relaxing": "O, Hf at 1.0 Å, O at 2.1 Å, O at 2.6 Å", "on_the_relaxed_bare_face": "each element's outermost atom lies at a depth of 0.0 Å for O and 0.9 Å for Hf", "note": "The lattice lengths are the unstrained crystal's, and the bare levels the strained film's.", "hse06_gap_eV": 6.3, "r2scan_rvv10_gap_without_spin_orbit_coupling_eV": 5.16, "spin_orbit_coupling_included": true, "bare_ionisation_energy_eV": 8.99, "bare_electron_affinity_eV": 2.68}, "fit": "2 cells of HfO₂(001) on 1 of Si₂N₂O(110), with [1-10] along [001], in 25.3 Å² and 82 atoms; the film is strained by +3.5% and −3.8% in the plane and +0.7% along its normal", "values": {"valence_offset_eV": -1.31, "conduction_offset_eV": -1.66, "work_of_separation_J_per_m2": 2.82, "shortest_distance_across_A": 1.66, "interface_dipole_eV": -0.15, "alignment": "staggered (type II), with the lower conduction edge in HfO₂ and the higher valence edge in Si₂N₂O"}, "standard_errors": {}, "definitions": {"valence_offset_eV": "The film's valence edge less the substrate's.", "conduction_offset_eV": "The film's conduction edge less the substrate's.", "work_of_separation_J_per_m2": "The energy to part the interface into two relaxed slabs, with the film still strained.", "shortest_distance_across_A": "The shortest distance between an atom of the substrate and one of the film.", "interface_dipole_eV": "How far joining raises the film's levels against the substrate's, from where a common vacuum level puts them."}, "search": ["the learned potential PET-MAD, with D3's dispersion, relaxed 32 placings, and has a work of separation of 2.82 J/m² for this one", "Si₂N₂O ends, before relaxing and in one cell of its face, in SiN, O at 0.6 Å, N at 1.2 Å, Si₂ at 1.6 Å", "HfO₂ ends, before relaxing and in one cell of its face, in O, Hf at 1.0 Å, O at 2.1 Å, O at 2.6 Å"], "other_endings": [], "bonding": "shortest distance across 1.66 Å (O–Si, the film's atom first); contacts within 1.17 times their covalent radii and 0.7 Å of both atoms' shortest: O–Si 4.0 per nm² at 1.66 Å, Hf–N 4.0 per nm² at 2.14 Å", "structure": {"cell_A": [[4.849, 0.0, 0.0], [0.0, 5.217, 0.0], [0.0, 0.0, 50.4]], "symbols": "N Si O N Si Si N O Si N N Si O N Si Si N O Si N N Si O N Si Si N O Si N N Si O N Si Si N O Si N O Hf O O Hf O O Hf O O Hf O O Hf O O Hf O O Hf O O Hf O O Hf O O Hf O O Hf O O Hf O O Hf O O Hf O", "substrate_atoms": 40, "positions_from_the_learned_potential_A": [[0.73, 2.26, 7.06], [2.23, 2.62, 7.47], [2.81, 4.1, 7.58], [3.18, 1.46, 8.21], [0.03, 1.68, 8.46], [2.43, 0.01, 8.73], [0.75, 0.19, 9.02], [0.22, 2.77, 9.69], [4.85, 4.31, 10.14], [3.17, 4.71, 10.2], [0.75, 4.51, 11.68], [2.42, 4.88, 11.74], [2.68, 1.17, 12.27], [3.17, 3.77, 12.83], [4.85, 4.01, 13.15], [2.42, 2.33, 13.39], [0.75, 2.56, 13.7], [0.25, 5.16, 14.26], [4.85, 1.45, 14.8], [3.17, 1.84, 14.86], [0.75, 1.61, 16.34], [2.42, 1.99, 16.41], [2.68, 3.5, 16.94], [3.17, 0.89, 17.5], [4.85, 1.12, 17.82], [2.42, 4.66, 18.06], [0.75, 4.89, 18.37], [0.25, 2.27, 18.93], [4.85, 3.78, 19.47], [3.18, 4.17, 19.53], [0.76, 3.92, 21.0], [2.43, 4.3, 21.08], [2.7, 0.56, 21.66], [3.18, 3.16, 22.13], [0.0, 3.37, 22.45], [2.44, 1.74, 22.77], [0.76, 1.93, 23.0], [0.26, 4.5, 23.6], [4.8, 0.81, 24.03], [3.22, 1.34, 24.22], [4.73, 3.85, 43.34], [1.09, 5.15, 42.4], [2.31, 3.85, 41.47], [4.73, 3.85, 40.72], [1.08, 2.53, 39.75], [2.31, 3.82, 38.76], [4.73, 3.81, 38.13], [1.08, 5.13, 37.13], [2.3, 3.83, 36.1], [4.72, 3.83, 35.56], [1.08, 2.52, 34.53], [2.3, 3.82, 33.51], [4.72, 3.82, 32.97], [1.08, 5.13, 31.94], [2.42, 3.98, 31.02], [4.71, 3.58, 30.21], [0.92, 2.26, 29.11], [2.23, 3.73, 28.44], [4.85, 3.13, 27.3], [1.23, 4.71, 26.87], [2.46, 3.72, 25.7], [2.31, 1.24, 43.34], [3.52, 2.54, 42.4], [4.73, 1.24, 41.47], [2.31, 1.24, 40.72], [3.5, 5.14, 39.75], [4.73, 1.21, 38.76], [2.31, 1.2, 38.13], [3.51, 2.52, 37.13], [4.72, 1.22, 36.1], [2.3, 1.22, 35.56], [3.51, 5.13, 34.53], [4.72, 1.21, 33.51], [2.3, 1.21, 32.97], [3.51, 2.52, 31.94], [4.62, 1.06, 30.89], [2.25, 1.31, 30.31], [3.4, 5.05, 29.46], [0.06, 0.57, 28.33], [2.44, 1.05, 27.58], [3.44, 2.13, 26.22], [0.39, 0.92, 25.61]], "relaxed_positions_A": [[0.73, 2.26, 7.06], [2.23, 2.62, 7.47], [2.81, 4.1, 7.58], [3.18, 1.46, 8.21], [0.03, 1.68, 8.46], [2.43, 0.01, 8.73], [0.75, 0.19, 9.02], [0.22, 2.77, 9.69], [4.85, 4.31, 10.14], [3.17, 4.71, 10.2], [0.75, 4.51, 11.68], [2.42, 4.88, 11.74], [2.68, 1.17, 12.27], [3.17, 3.77, 12.83], [4.85, 4.01, 13.15], [2.42, 2.33, 13.39], [0.75, 2.56, 13.7], [0.25, 5.16, 14.26], [4.85, 1.45, 14.8], [3.17, 1.84, 14.86], [0.75, 1.61, 16.34], [2.42, 1.99, 16.41], [2.68, 3.5, 16.94], [3.17, 0.89, 17.5], [4.85, 1.12, 17.82], [2.42, 4.66, 18.06], [0.75, 4.89, 18.37], [0.25, 2.27, 18.93], [4.85, 3.78, 19.46], [3.17, 4.17, 19.53], [0.75, 3.92, 21.01], [2.43, 4.29, 21.08], [2.71, 0.56, 21.67], [3.17, 3.17, 22.15], [-0.0, 3.37, 22.46], [2.44, 1.73, 22.77], [0.75, 1.92, 23.0], [0.26, 4.48, 23.63], [4.79, 0.8, 24.02], [3.21, 1.33, 24.24], [4.8, 3.94, 43.32], [1.16, 5.24, 42.38], [2.38, 3.94, 41.45], [4.8, 3.94, 40.69], [1.15, 2.62, 39.73], [2.38, 3.91, 38.74], [4.81, 3.9, 38.11], [1.16, 5.22, 37.1], [2.37, 3.92, 36.08], [4.8, 3.92, 35.54], [1.16, 2.61, 34.51], [2.37, 3.91, 33.48], [4.8, 3.91, 32.94], [1.16, 5.22, 31.92], [2.41, 3.99, 30.99], [4.71, 3.58, 30.18], [0.95, 2.27, 29.08], [2.25, 3.74, 28.42], [4.87, 3.15, 27.28], [1.26, 4.72, 26.84], [2.5, 3.74, 25.69], [2.38, 1.33, 43.32], [3.59, 2.64, 42.38], [4.81, 1.33, 41.45], [2.38, 1.33, 40.69], [3.57, 5.23, 39.73], [4.8, 1.3, 38.74], [2.38, 1.29, 38.11], [3.58, 2.61, 37.1], [4.8, 1.31, 36.08], [2.37, 1.31, 35.54], [3.58, 5.22, 34.51], [4.8, 1.3, 33.48], [2.37, 1.3, 32.94], [3.58, 2.61, 31.92], [4.62, 1.07, 30.88], [2.24, 1.3, 30.29], [3.42, 5.07, 29.43], [0.08, 0.58, 28.32], [2.46, 1.06, 27.57], [3.46, 2.14, 26.2], [0.4, 0.93, 25.61]], "largest_force_eV_per_A": 0.046}, "run_times": ["structure search with the learned potential PET-MAD and D3 (82 atoms): 239 s on 16 vCPUs (AMD EPYC).", "r²SCAN+rVV10 potentials and edges of a bulk crystal in our DFT code, 2 runs (6 to 10 atoms): 4 to 12 s each on 16 vCPUs (AMD EPYC).", "HSE06 band edges of a bulk crystal in our DFT code, 2 runs (6 to 10 atoms): 7 s each on 16 vCPUs (AMD EPYC).", "r²SCAN+rVV10 relaxation of a slab in our DFT code, 3 runs (40 to 82 atoms): 33 to 519 s each on 16 vCPUs (AMD EPYC, Intel Xeon).", "r²SCAN+rVV10 single point of a slab in our DFT code, 3 runs (40 to 82 atoms): 14 to 115 s each on 16 vCPUs (Intel Xeon)."]}